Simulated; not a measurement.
{"subject": "Segregation of Si to the Σ13 (320)[001] symmetric tilt boundary of Cu (fcc)", "series": ["Guests at the Σ13 (320)[001] symmetric tilt boundary of Cu (fcc), in which the guest changes", "Si at the grain boundaries of Cu (fcc), in which the boundary changes", "Si at the Σ13 (320)[001] symmetric tilt boundary of fcc metals, in which the host changes"], "method": "Plane-wave PAW r²SCAN, at a cutoff of 450 eV, with no spin–orbit coupling, zero-point energy or entropy. The periodic cell has 150 sites and one guest for every 0.69 nm² of the boundary, 8.4 Å from its images. Its size is fixed, and its second boundary, whose atoms are held, is 12.6 Å away. The learned potential PET-MAD proposed forms at the boundary from 58 starts. r²SCAN relaxed 7 of those forms, mostly the likeliest to be lowest. The perfect crystal, in a cell of 108 sites, was searched likewise. The starts had the guest both on sites and in holes, and an atom that it replaces goes to the perfect crystal. A guest beside a vacancy wasn't tried, and a large one may lie lower there. Relaxations ran to 0.015 eV/Å, looser than the program's default, on 6 k-points with a Gaussian smearing of 0.25 eV. Each energy is a single point on 35 k-points, at a smearing of 0.15 eV, with a search for lower electronic states, extrapolated to no smearing. In those the program solves a few k-points and interpolates to the rest, which isn't its default, and the search's trials take a coarser mesh. The other cells' meshes are about as dense. The other methods are such single points on r²SCAN's lowest structures, scaled to their own volume of Cu: PBEsol (360 eV, lengths × 0.9964) and RPBE (360 eV, lengths × 1.0269). Neighbours are an element's atoms up to 1.25 times as far as its nearest. A segregation energy is a form's energy less that of the guest's lowest form in the perfect crystal, so a negative one means that the boundary binds it. Whether the guest would dissolve or precipitate isn't tested.", "known_errors": "In our tests on 14 cases in metals, twice the area moved the lowest segregation energy by 0.04 eV on average (6% of the mean size, and at most 0.20 eV), and the change in the work of separation by 0.05 eV on average (5% of the mean size, and at most 0.39 eV). Harder searches on other potentials found a form over 0.05 eV lower, in the bulk or at the boundary, in none of 40 random cases, and on the faces in 1 of 40.", "lab_check": "This sort missed its lab check, of segregation energies in metals. Differences between guests' enthalpies in one metal were off by 0.43 eV, or 139% of their measured size. The median of three of our higher-energy boundaries stood for a polycrystal. Ours is the lowest site's energy at 0 K, while a measurement is made hot, and averages over many sites.", "clean_boundary": {"method": "r²SCAN", "crystal": "fcc", "sigma": 13, "disorientation_deg": 22.62, "energy_J_m2": 0.842, "excess_volume_A": 0.23, "work_of_separation_J_m2": 3.01, "roomiest_hole_radius_A": 1.97, "roomiest_hole_radius_in_the_bulk_A": 1.79, "repeat_in_coincidence_cells": 1, "found_by": "A search of 3,648 trials on interatomic potentials, ranked by the learned PET-MAD, varied the grains' slide, the boundary's number of atoms and its repeat, at the crystal's composition. r²SCAN relaxed the lowest candidates, and this is the lowest of those that ended soundly, or the simplest that ties with it. Another form lies within 3% of its energy."}, "in_the_perfect_crystal": [{"form": "in place of Cu", "r²SCAN": {"site_without_the_guest": {"neighbours": "12 Cu at a mean 2.53 Å", "Voronoi_volume_A3": 11.4}, "guest_to_neighbours_A": {"Cu": [2.52, 2.52, 2.52, 2.52, 2.52, 2.52, 2.52, 2.52, 2.52, 2.52, 2.52, 2.52]}, "guest_Voronoi_volume_A3": 11.3, "largest_move_of_the_host_A": 0.02, "guest_Bader_charge_e": 0.1}}], "at_the_boundary": [{"form": "in place of Cu, 1.1 Å from the plane (the tightest site)", "such_places_per_nm2": 8.68, "r²SCAN": {"site_without_the_guest": {"neighbours": "10 Cu at a mean 2.46 Å", "Voronoi_volume_A3": 11.3}, "guest_to_neighbours_A": {"Cu": [2.25, 2.33, 2.39, 2.39, 2.4, 2.4, 2.46, 2.46, 2.47, 2.77]}, "guest_Voronoi_volume_A3": 10.9, "largest_move_of_the_host_A": 0.08, "guest_Bader_charge_e": 0.21, "segregation_energy_eV": -0.31}}, {"form": "in place of Cu, 2.5 Å from the plane", "such_places_per_nm2": 8.68, "r²SCAN": {"site_without_the_guest": {"neighbours": "12 Cu at a mean 2.52 Å", "Voronoi_volume_A3": 11.3}, "guest_to_neighbours_A": {"Cu": [2.41, 2.42, 2.44, 2.44, 2.46, 2.48, 2.5, 2.54, 2.54, 2.62, 2.64, 2.64]}, "guest_Voronoi_volume_A3": 11.1, "largest_move_of_the_host_A": 0.05, "guest_Bader_charge_e": 0.14, "segregation_energy_eV": -0.06}}, {"form": "in place of Cu, on the plane", "such_places_per_nm2": 4.34, "r²SCAN": {"site_without_the_guest": {"neighbours": "11 Cu at a mean 2.51 Å", "Voronoi_volume_A3": 11.8}, "guest_to_neighbours_A": {"Cu": [2.46, 2.47, 2.47, 2.47, 2.47, 2.47, 2.5, 2.5, 2.5, 2.5, 2.64]}, "guest_Voronoi_volume_A3": 11.6, "largest_move_of_the_host_A": 0.05, "guest_Bader_charge_e": 0.13, "segregation_energy_eV": -0.04}}, {"form": "in place of Cu, 1.3 Å from the plane", "such_places_per_nm2": 8.68, "r²SCAN": {"site_without_the_guest": {"neighbours": "12 Cu at a mean 2.56 Å", "Voronoi_volume_A3": 11.8}, "guest_to_neighbours_A": {"Cu": [2.43, 2.47, 2.47, 2.49, 2.49, 2.5, 2.52, 2.59, 2.63, 2.63, 2.66, 2.67]}, "guest_Voronoi_volume_A3": 11.6, "largest_move_of_the_host_A": 0.06, "guest_Bader_charge_e": 0.09, "segregation_energy_eV": -0.04}}, {"form": "in place of Cu, 1.7 Å from the plane", "such_places_per_nm2": 8.68, "r²SCAN": {"site_without_the_guest": {"neighbours": "11 Cu at a mean 2.56 Å", "Voronoi_volume_A3": 12.5}, "guest_to_neighbours_A": {"Cu": [2.37, 2.37, 2.42, 2.44, 2.44, 2.53, 2.64, 2.66, 2.66, 2.67, 2.67]}, "guest_Voronoi_volume_A3": 12.1, "largest_move_of_the_host_A": 0.08, "guest_Bader_charge_e": 0.15, "segregation_energy_eV": -0.03}}, {"form": "interstitial, on the plane", "such_places_per_nm2": 4.34, "r²SCAN": {"nearest_site_of_the_clean_cell_A": 1.83, "guest_to_neighbours_A": {"Cu": [2.21, 2.21, 2.36, 2.36, 2.36, 2.36, 2.4, 2.4, 2.42]}, "guest_Voronoi_volume_A3": 10.2, "largest_move_of_the_host_A": 0.41, "guest_Bader_charge_e": 0.31, "segregation_energy_eV": -0.01}}, {"form": "in place of Cu, on the plane (the roomiest site)", "such_places_per_nm2": 4.34, "r²SCAN": {"site_without_the_guest": {"neighbours": "13 Cu at a mean 2.68 Å", "Voronoi_volume_A3": 13.4}, "guest_to_neighbours_A": {"Cu": [2.63, 2.63, 2.63, 2.63, 2.64, 2.65, 2.65, 2.65, 2.65, 2.69, 2.69, 2.76, 2.76]}, "guest_Voronoi_volume_A3": 13.2, "largest_move_of_the_host_A": 0.06, "guest_Bader_charge_e": 0.01, "segregation_energy_eV": 0.15}}], "lowest_form": {"segregation_energy_eV": {"r²SCAN": -0.31, "PBEsol": -0.31, "RPBE": -0.31}, "agreement": "The methods agree on the sign. In r²SCAN, PBEsol and RPBE the boundary binds the guest. They span 0.00 eV, or 0% of the largest."}, "cohesion": {"method": "The cell is parted at the weakest cut that was found for the clean boundary (others may be as weak) by 13 Å of vacuum, with a dipole correction, and relaxed. The change in the work of separation is the guest's energy on the faces less that in its lowest form at the boundary (Rice and Wang's measure), so a positive one strengthens it and a negative one embrittles it. This is ideal brittle parting, with no plasticity, and it matters only as far as the guest gathers there. r²SCAN relaxed 4 of the potential's forms on the faces.", "lab_check": "This sort passed its lab check, of the sign of a guest's effect on cohesion in metals. Most of those measurements are loose, and the size of the change is unchecked.", "with_the_guest_in_its_lowest_form_on_or_just_under_either_face": {"form": "added, 0.4 Å beyond the outermost plane of a face", "r²SCAN": {"guest_to_neighbours_A": {"Cu": [2.36, 2.36, 2.38, 2.38, 2.42, 2.42]}, "largest_move_of_the_host_A": 0.17, "guest_Bader_charge_e": 0.09, "change_in_work_function_eV": 0.17, "segregation_energy_eV": -0.46}, "change_in_work_of_separation_eV_per_guest": {"r²SCAN": -0.14, "PBEsol": -0.07, "RPBE": 0.02}, "at_this_coverage": {"r²SCAN": {"J_m2": -0.03, "percent_of_the_clean_work": -1.1}}, "agreement": "In r²SCAN and PBEsol it lowers the work of separation of the boundary. In RPBE the value is within 0.05 eV of zero. They span 0.16 eV, or 114% of the largest."}, "with_the_guest_left_where_that_cut_finds_it": {"form": "in place of Cu, in the outermost plane of a face", "r²SCAN": {"site_without_the_guest": {"neighbours": "6 Cu at a mean 2.46 Å"}, "guest_to_neighbours_A": {"Cu": [2.38, 2.38, 2.4, 2.4, 2.4, 2.41]}, "largest_move_of_the_host_A": 0.08, "guest_Bader_charge_e": 0.1, "change_in_work_function_eV": 0.07, "segregation_energy_eV": -0.35}, "change_in_work_of_separation_eV_per_guest": {"r²SCAN": -0.03, "PBEsol": 0.02, "RPBE": 0.12}, "at_this_coverage": {"r²SCAN": {"J_m2": -0.01, "percent_of_the_clean_work": -0.2}}, "agreement": "In RPBE it raises the work of this parting, which isn't the easiest. In r²SCAN and PBEsol the value is within 0.05 eV of zero. They span 0.15 eV, or 125% of the largest."}}, "structure": {"about": "The lowest form at the boundary, relaxed in r²SCAN, in Å, from the guest outwards. The boundary is normal to z.", "cell": [[5.363, 6.446, 0.0], [-5.363, 6.446, 0.0], [0.0, 0.0, 25.242]], "atoms": "Si 0.00 0.00 0.00; Cu 0.00 0.13 2.24; Cu 0.00 0.58 -2.26; Cu -1.75 1.55 -0.54; Cu 1.75 1.54 -0.54; Cu -1.78 -0.95 -1.29; Cu 1.79 -0.95 -1.29; Cu -1.78 -1.24 1.15; Cu 1.79 -1.25 1.15; Cu 0.00 -2.47 -0.11; Cu 0.00 2.51 1.18; Cu 0.00 -1.97 -2.66; Cu 0.00 3.02 -1.57; Cu 0.00 -2.43 2.44; Cu -3.59 0.08 0.02; Cu 3.60 0.08 0.02; Cu -1.80 1.59 2.91; Cu 1.81 1.59 2.91; Cu -1.78 -0.93 3.61; Cu 1.78 -0.93 3.61; Cu -1.79 2.04 -3.12; Cu 1.79 2.04 -3.12; Cu -1.78 -0.44 -3.73; Cu 1.79 -0.44 -3.73; Cu -1.81 -3.47 -1.55; Cu 1.81 -3.47 -1.54; Cu -3.58 0.08 2.29; Cu 3.58 0.08 2.29; Cu -3.57 0.57 -2.29; Cu 3.57 0.57 -2.29; Cu -1.79 3.99 -0.11; Cu 1.79 4.00 -0.11; Cu 1.79 -3.94 1.16; Cu -1.79 -3.94 1.16; Cu 0.00 0.59 4.58; Cu 0.00 1.05 -4.69; Cu -3.57 -1.95 -2.66; Cu 3.57 -1.95 -2.66; Cu 0.00 3.02 3.87; Cu 0.00 -4.87 -0.59; Cu -1.80 4.01 2.43; Cu 1.80 4.01 2.43; Cu 0.00 5.16 1.16; Cu 0.00 -1.93 4.98; Cu 0.00 -1.43 -5.15; Cu -1.79 -2.94 -4.10; Cu 1.79 -2.94 -4.10; Cu 0.00 3.51 -4.10; Cu 0.00 -4.41 -3.12; Cu 1.78 -3.43 3.89; Cu -1.78 -3.43 3.89; Cu 0.00 5.50 -1.30; Cu 0.00 -4.86 2.90; Cu -3.58 0.59 4.60; Cu 3.58 0.59 4.60; Cu -3.57 1.05 -4.70; Cu 3.58 1.05 -4.70; Cu -1.78 2.06 5.44; Cu 1.79 2.06 5.44; Cu -1.79 -0.42 6.04; Cu 1.79 -0.42 6.04; Cu -1.79 2.53 -5.60; Cu 1.79 2.53 -5.60; Cu -3.57 -1.94 4.98; Cu 3.58 -1.94 4.98; Cu -3.58 -1.43 -5.15; Cu 3.58 -1.43 -5.15; Cu -1.79 0.07 -6.20; Cu 1.79 0.07 -6.20; Cu 0.00 5.51 3.61; Cu 0.00 -3.92 -5.60; Cu 0.00 -4.39 5.45; Cu 0.00 6.00 -3.73; Cu 0.00 1.07 7.01; Cu -1.79 -2.43 -6.58; Cu 1.79 -2.43 -6.58; Cu 1.79 -2.92 6.42; Cu -1.79 -2.92 6.42; Cu 0.00 3.53 6.42; Cu 0.00 1.54 -7.17; Cu 0.00 -1.42 7.47; Cu 0.00 -0.91 -7.65; Cu 0.00 4.02 -6.58; Cu -3.57 1.07 7.02; Cu 3.58 1.07 7.02; Cu -3.58 1.54 -7.18; Cu 3.58 1.54 -7.18; Cu -3.57 -1.42 7.47; Cu 3.58 -1.42 7.47; Cu -3.57 -0.91 -7.65; Cu 3.58 -0.91 -7.65; Cu -1.79 2.54 7.92; Cu 1.79 2.54 7.92; Cu 0.00 6.02 6.04; Cu 1.79 0.08 8.52; Cu -1.79 0.08 8.52; Cu 0.00 -3.44 -8.02; Cu -1.79 3.01 -8.02; Cu 1.79 3.01 -8.02; Cu 0.00 -3.91 7.92; Cu 0.00 -6.38 -6.20; Cu -1.79 0.59 -8.75; Cu 1.79 0.59 -8.75; Cu -1.79 -1.91 -9.01; Cu 1.79 -1.91 -9.01; Cu -1.79 -2.42 8.90; Cu 1.79 -2.42 8.90; Cu 0.00 1.55 9.49; Cu 0.00 4.03 8.90; Cu 0.00 2.01 -9.73; Cu 0.00 -0.90 9.97; Cu 0.00 4.53 -9.01; Cu 0.00 -0.41 -10.19; Cu -3.57 1.55 9.50; Cu 3.58 1.55 9.50; Cu 0.00 -5.86 -8.75; Cu -3.57 2.01 -9.73; Cu 3.58 2.01 -9.73; Cu 3.58 -0.90 9.96; Cu -3.57 -0.90 9.97; Cu 0.00 -6.37 8.52; Cu 0.00 -2.94 -10.33; Cu -3.57 -0.41 -10.19; Cu 3.58 -0.41 -10.19; Cu 0.00 -3.43 10.34; Cu -1.79 3.01 10.34; Cu 1.79 3.01 10.34; Cu -1.79 3.51 -10.33; Cu 1.79 3.51 -10.33; Cu 1.79 0.59 11.06; Cu -1.79 0.59 11.06; Cu -1.79 -1.91 11.33; Cu 1.79 -1.91 11.33; Cu -1.79 1.08 -11.46; Cu 1.79 1.08 -11.46; Cu -1.79 -1.59 -11.46; Cu 1.79 -1.59 -11.46; Cu 0.00 4.54 11.33; Cu 0.00 2.01 12.04; Cu 0.00 4.85 -11.46; Cu 0.00 -0.41 12.51; Cu 0.00 -5.86 11.06; Cu 0.00 -5.36 -11.46; Cu -3.57 2.01 12.04; Cu 3.58 2.01 12.04; Cu 0.00 -2.94 -12.59; Cu -3.57 -0.41 12.51; Cu 3.58 -0.41 12.51; Cu -1.79 3.51 -12.59; Cu 1.79 3.51 -12.59"}, "run_times": ["relaxations with the learned potential PET-MAD, which propose the guest's sites, 3 runs (108 to 150 atoms): 118 to 372 s each on 16 vCPUs (AMD EPYC, Intel Xeon).", "r²SCAN relaxation, 4 runs (108 to 109 atoms): 94 to 186 s each on 8 vCPUs (AMD EPYC).", "r²SCAN single point, with a search for lower electronic states, in the DFT code, 11 runs (108 to 151 atoms): 354 to 2,412 s each on 16 vCPUs (AMD EPYC, Intel Xeon).", "PBEsol stresses of the perfect crystal, for its lattice, in the DFT code (1 atoms): 4 s on 16 vCPUs (AMD EPYC).", "PBEsol single point, with a search for lower electronic states, in the DFT code, 2 runs (108 atoms): 319 to 565 s each on 8 vCPUs (AMD EPYC).", "RPBE stresses of the perfect crystal, for its lattice, in the DFT code (1 atoms): 5 s on 16 vCPUs (AMD EPYC).", "RPBE single point, with a search for lower electronic states, in the DFT code, 2 runs (108 atoms): 466 to 529 s each on 8 vCPUs (AMD EPYC).", "r²SCAN relaxation, 9 runs (150 to 151 atoms): 144 to 293 s each on 16 vCPUs (AMD EPYC, Intel Xeon).", "PBEsol single point, with a search for lower electronic states, in the DFT code (150 atoms): 2,232 s on 16 vCPUs (Intel Xeon).", "PBEsol single point, with a search for lower electronic states, in the DFT code, 2 runs (150 atoms): 21 to 34 s each on one H200.", "RPBE single point, with a search for lower electronic states, in the DFT code (150 atoms): 687 s on 16 vCPUs (Intel Xeon).", "RPBE single point, with a search for lower electronic states, in the DFT code, 2 runs (150 atoms): 21 to 28 s each on one H200.", "r²SCAN relaxation (150 atoms): 16 s on one H200.", "r²SCAN relaxation, 5 runs (150 to 151 atoms): 12 to 18 s each on one H100.", "r²SCAN single point, with a search for lower electronic states, in the DFT code, 2 runs (150 to 151 atoms): 62 to 64 s each on one H100.", "PBEsol single point, with a search for lower electronic states, in the DFT code, 2 runs (150 to 151 atoms): 28 to 29 s each on one H100.", "RPBE single point, with a search for lower electronic states, in the DFT code, 2 runs (150 to 151 atoms): 30 to 31 s each on one H100."]}